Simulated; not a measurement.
{"material": "P6/mmm HfB₂(10-11) on I4₁/amd TbAsO₄(110)", "family": "metals on semiconductors and insulators", "design": {"substrate": "TbAsO4", "film": "HfB2", "fit": 1}, "method": "One abrupt interface between two stoichiometric slabs in vacuum, at 0 K, with the film strained to the substrate. Indices are on the axes of each space group's standard setting. Each crystal was relaxed beforehand in r²SCAN+rVV10 in VASP. The learned potential PET-MAD ranked its faces and endings, and with D3 chose the arrangement, and but for magnetic metals and some other magnets set the film's thinning and inner displacements and each slab's far face, which DFT holds as they are. r²SCAN+rVV10 in our DFT code (PAW, 480 eV, dipole correction) relaxed up to 6 Å on each side of the interface, and the same atoms of each slab alone, for up to three pairs of endings. The values are those of the pair with the highest work of separation less the cost of its two cuts, which is the potential's less what the bare slabs gain in DFT. Band edges are those of the unstrained bulk crystals in HSE06, plus any spin–orbit shift from r²SCAN in VASP, lined up by the atoms' potentials in each slab's middle, and followed to the interface along any field there.", "check_against_measurements": {"summary": "The barriers were compared with published measurements on 249 pairs, whatever face was measured and with a pair's two barriers related by its measured gap, and were 0.45 eV off for electrons and 0.53 for holes (root mean square), with the largest misses on wide gaps. Their differences between two substrates under one metal beat predicting none, though for electrons only narrowly without the gaps of over 5 eV, but those between two metals on one substrate didn't: they were 0.44 eV off against 0.38, though 70% of those measured at 0.2 eV or more had the right sign. The works were compared with those of 62 pairs, mostly from liquid drops on ceramics or glass and then raised by 28% (the median by which the solid metals' calculated surface energies exceed their liquids' measured surface tensions), and were 0.76 J/m² too high on average, most of all on nitrides, SiC and diamond, and their differences were worse than predicting none (1.04 against 0.54 J/m²). The dipole is unchecked. Where two metals' barriers were calculated to differ by 0.65 eV or more, the measured difference was typically a third of that, so a ranking of metals is the calculation's, and may not hold in real contacts. The 25 electron barriers that were calculated at 0.6 eV or less, with 1.5 eV or more for holes, were 0.5 eV too low on average. About a fifth of the library was added after this comparison: most of its magnets, ordered alloys and semimetals, every crystal of over 24 atoms, and those with Pr, Nd or a noble gas. Eleven electron barriers with those metals, seven of them Cr's, were then 0.77 eV off, or 0.43 without Cr on BN, which was 2.2 eV too low. Three more were stopped unfinished.", "properties": {"electron barrier": {"bar": "missed, with an error in a change of substrate of 0.63 eV, against a bar of 0.40 and 1.31 for predicting no change", "least_change_taken_as_resolved": "0.65 eV"}, "hole barrier": {"bar": "missed, with an error in a change of substrate of 0.80 eV, against a bar of 0.40 and 1.71 for predicting no change", "least_change_taken_as_resolved": "0.8 eV"}}, "failed": {"a barrier's change between two metals on one substrate": "an error of 0.44 eV, against a bar of 0.40 and 0.38 for predicting no change", "work of separation": "an error in a change of 1.04 J/m², against a bar of 0.45 and 0.54 for predicting no change"}}, "known_limit": "Against measurements of liquid metals on crystals with a gap, this method's works of separation did worse than predicting no change. They are those of ideal, clean faces, and can be many times the measured ones, above all on diamond, SiC and nitrides. Where our DFT code holds a lanthanide's 4f shell in the core, it uses pslibrary's PAW files with an added f projector. That projector was set by agreement with VASP, so a repeat in VASP isn't wholly independent.", "warnings": ["The 4f electrons of Tb are held in the core, as for a trivalent atom, by pslibrary's PAW files with an added f projector that was set by agreement with VASP.", "Nothing tests how far the two crystals would react in time, or whether this interface could be grown. Other faces, endings or oxygen contents can give very different values."], "caution": "Some of these results are doubtful; see the notes after them.", "substrate": {"formula": "TbAsO4", "space_group": "I4_1/amd", "lattice_lengths_A": [7.066, 7.066, 6.319], "face": "(110)", "cells_in_the_ending": 1, "outer_planes_before_relaxing": "O₂, TbAs at 0.9 Å, O₂ at 1.8 Å, O₂ at 2.5 Å", "on_the_relaxed_bare_face": "each element's outermost atom lies at a depth of 0.0 Å for O, 0.8 Å for As and 1.1 Å for Tb", "hse06_gap_eV": 6.0, "r2scan_rvv10_gap_without_spin_orbit_coupling_eV": 4.71, "spin_orbit_coupling_included": true, "bare_ionisation_energy_eV": 9.15, "bare_electron_affinity_eV": 3.15}, "film": {"formula": "HfB2", "space_group": "P6/mmm", "lattice_lengths_A": [3.133, 3.133, 3.475], "face": "(10-11)", "cells_in_the_ending": 1, "outer_planes_before_relaxing": "B, Hf at 0.4 Å, B at 0.7 Å, B at 2.1 Å", "on_the_relaxed_bare_face": "each element's outermost atom lies at a depth of 0.0 Å for B and 0.2 Å for Hf", "note": "The lattice lengths are the unstrained crystal's, and the bare levels the strained film's.", "bare_work_function_eV": 4.35}, "fit": "7 cells of HfB₂(10-11) on 3 of TbAsO₄(110), with [1-10-1] along [001], in 94.7 Å² and 270 atoms; the film is strained by +0.0% and −2.0% in the plane and +0.3% along its normal", "values": {"electron_barrier_eV": 2.16, "hole_barrier_eV": 3.84, "work_of_separation_J_per_m2": 2.08, "shortest_distance_across_A": 1.45, "interface_dipole_eV": -0.97}, "standard_errors": {}, "definitions": {"electron_barrier_eV": "The substrate's conduction edge less the Fermi level.", "hole_barrier_eV": "The Fermi level less the substrate's valence edge.", "work_of_separation_J_per_m2": "The energy to part the interface into two relaxed slabs, with the film still strained.", "shortest_distance_across_A": "The shortest distance between an atom of the substrate and one of the film.", "interface_dipole_eV": "How far joining raises the film's levels against the substrate's, from where a common vacuum level puts them."}, "search": ["the learned potential PET-MAD, with D3's dispersion, relaxed 32 placings, and has a work of separation of 2.33 J/m² for this one", "TbAsO₄ ends, before relaxing and in one cell of its face, in O₂, TbAs at 0.9 Å, O₂ at 1.8 Å, O₂ at 2.5 Å", "HfB₂ ends, before relaxing and in one cell of its face, in B, Hf at 0.4 Å, B at 0.7 Å, B at 2.1 Å", "the potential has no spin, and was given Y in place of Tb"], "other_endings": [], "bonding": "shortest distance across 1.45 Å (B–O, the film's atom first); contacts within 1.17 times their covalent radii and 0.7 Å of both atoms' shortest: B–O 2.1 per nm² at 1.45–1.50 Å, Hf–O 6.3 per nm² at 1.88–2.09 Å, B–Tb 1.1 per nm² at 3.23 Å", "structure": {"cell_A": [[3.377, 5.341, 0.0], [-14.357, 5.341, 0.0], [0.0, 0.0, 46.08]], "symbols": "O O Tb As O O O O Tb As O O O O Tb As O O O O Tb As O O O O Tb As O O O O Tb As O O O O Tb As O O O O Tb As O O O O Tb As O O O O Tb As O O O O Tb As O O O O Tb As O O O O Tb As O O O O Tb As O O O O Tb As O O O O Tb As O O O O Tb As O O O O Tb As O O O O Tb As O O O O Tb As O O O O Tb As O O O O Tb As O O O O Tb As O O O O Tb As O O B Hf B B Hf B B Hf B B Hf B B Hf B B Hf B B Hf B B Hf B B Hf B B Hf B B Hf B B Hf B B Hf B B Hf B B Hf B B Hf B B Hf B B Hf B B Hf B B Hf B B Hf B B Hf B B Hf B B Hf B B Hf B B Hf B B Hf B B Hf B B Hf B B Hf B B Hf B B Hf B B Hf B B Hf B B Hf B B Hf B B Hf B B Hf B B Hf B B Hf B B Hf B B Hf B", "substrate_atoms": 144, "positions_from_the_learned_potential_A": [[-3.83, 6.55, 6.77], [-9.67, 9.47, 6.76], [-5.49, 5.34, 7.84], [-9.71, 8.01, 7.6], [-5.2, 7.67, 8.56], [-8.32, 8.36, 8.58], [-7.08, 5.76, 9.33], [-9.82, 4.92, 9.34], [-6.76, 8.01, 10.19], [-8.45, 5.34, 10.23], [-8.62, 6.75, 11.13], [-8.27, 3.93, 11.12], [-7.85, 9.27, 11.78], [-5.66, 6.75, 11.78], [-9.71, 8.01, 12.69], [-5.49, 5.34, 12.69], [-12.76, 4.9, 13.6], [-4.13, 5.79, 13.6], [-5.4, 8.46, 14.28], [-8.12, 7.57, 14.28], [-8.45, 5.34, 15.19], [-6.76, 8.01, 15.19], [-10.32, 4.09, 16.1], [-6.58, 6.59, 16.1], [-3.62, 6.59, 16.78], [-9.89, 9.43, 16.78], [-5.49, 5.34, 17.69], [-9.71, 8.01, 17.69], [-5.16, 7.57, 18.6], [-8.36, 8.46, 18.6], [-7.09, 5.79, 19.28], [-9.8, 4.9, 19.28], [-6.76, 8.01, 20.19], [-8.45, 5.34, 20.19], [-8.63, 6.75, 21.08], [-8.26, 3.95, 21.14], [-7.82, 9.28, 21.71], [-5.67, 6.73, 21.84], [-9.74, 8.03, 22.63], [-5.49, 5.3, 22.7], [-12.77, 4.93, 23.44], [-4.21, 5.79, 23.71], [-5.45, 8.51, 24.49], [-8.05, 7.42, 23.97], [-8.41, 5.42, 24.98], [-7.14, 8.38, 25.12], [-9.59, 5.1, 26.86], [-7.03, 6.87, 26.21], [-9.74, 6.55, 6.77], [-1.22, 4.13, 6.76], [-11.4, 5.34, 7.84], [-1.27, 2.67, 7.6], [-11.12, 7.67, 8.56], [0.13, 3.02, 8.58], [-12.99, 5.76, 9.33], [2.01, 4.92, 9.34], [1.69, 2.67, 10.19], [-0.0, 0.0, 10.23], [-0.17, 1.41, 11.13], [-10.81, 9.27, 11.12], [0.6, 3.93, 11.78], [-11.57, 6.75, 11.78], [-1.27, 2.67, 12.69], [-11.4, 5.34, 12.69], [-0.94, 4.9, 13.6], [-10.04, 5.79, 13.6], [-11.31, 8.46, 14.28], [0.33, 2.23, 14.28], [0.0, 0.0, 15.19], [1.69, 2.67, 15.19], [1.51, 4.09, 16.1], [-12.49, 6.59, 16.1], [-9.53, 6.59, 16.78], [-1.45, 4.09, 16.78], [-11.4, 5.34, 17.69], [-1.27, 2.67, 17.69], [-11.07, 7.57, 18.6], [0.09, 3.11, 18.6], [-13.0, 5.79, 19.28], [2.02, 4.9, 19.28], [1.69, 2.67, 20.19], [0.0, 0.0, 20.19], [-0.16, 1.39, 21.13], [-10.81, 9.27, 21.07], [0.61, 3.93, 21.8], [-11.54, 6.76, 21.69], [-1.22, 2.69, 22.68], [-11.39, 5.35, 22.59], [-0.95, 4.91, 23.61], [-10.12, 5.79, 23.6], [-11.32, 8.58, 24.15], [0.41, 2.31, 24.49], [-0.0, 0.05, 24.92], [-12.42, 7.96, 25.39], [1.79, 4.31, 26.13], [-12.9, 5.22, 26.41], [-1.3, 1.21, 6.77], [-7.13, 4.13, 6.76], [0.42, 5.34, 7.84], [-7.18, 2.67, 7.6], [-2.67, 2.33, 8.56], [-5.79, 3.02, 8.58], [-1.17, 5.76, 9.33], [-3.91, 4.92, 9.34], [-4.22, 2.67, 10.19], [-2.54, 5.34, 10.23], [-2.7, 6.75, 11.13], [-2.36, 3.93, 11.12], [-5.32, 3.93, 11.78], [-3.13, 1.41, 11.78], [-7.18, 2.67, 12.69], [0.42, 5.34, 12.69], [-6.85, 4.9, 13.6], [1.78, 5.79, 13.6], [-2.87, 3.11, 14.28], [-5.58, 2.23, 14.28], [-2.53, 5.34, 15.19], [-4.22, 2.67, 15.19], [-4.4, 4.09, 16.1], [-0.67, 6.59, 16.1], [-1.09, 1.25, 16.78], [-7.36, 4.09, 16.78], [0.42, 5.34, 17.69], [-7.18, 2.67, 17.69], [-2.63, 2.23, 18.6], [-5.82, 3.11, 18.6], [-1.18, 5.79, 19.28], [-3.89, 4.9, 19.28], [-4.22, 2.67, 20.19], [-2.53, 5.34, 20.19], [-2.73, 6.72, 21.15], [-2.33, 3.92, 21.09], [-5.29, 3.88, 21.83], [-3.17, 1.4, 21.72], [-3.81, 7.97, 22.83], [0.38, 5.36, 22.65], [-6.77, 4.79, 23.67], [1.68, 5.9, 23.56], [-2.97, 3.22, 24.02], [-2.23, 7.38, 24.51], [-2.66, 5.15, 25.09], [-3.92, 2.17, 25.09], [-4.1, 3.58, 26.21], [-0.49, 5.26, 27.08], [-12.26, 8.05, 39.32], [0.11, 4.09, 39.06], [0.75, 1.73, 38.82], [-13.3, 5.98, 37.29], [-12.3, 8.19, 36.91], [0.06, 4.29, 36.61], [0.35, 3.23, 35.16], [-13.36, 6.2, 34.8], [-12.36, 8.42, 34.46], [-12.07, 7.36, 33.03], [0.27, 3.48, 32.66], [-13.44, 6.44, 32.32], [1.57, 4.62, 30.85], [-12.14, 7.58, 30.59], [0.22, 3.71, 30.14], [0.51, 2.59, 28.68], [1.49, 4.8, 28.1], [-12.17, 7.75, 28.23], [-9.6, 4.24, 39.32], [-11.59, 5.62, 39.06], [-7.57, 8.6, 38.82], [-7.27, 7.51, 37.29], [-9.64, 4.37, 36.91], [-11.65, 5.81, 36.61], [-11.36, 4.75, 35.16], [-7.33, 7.73, 34.8], [-9.7, 4.61, 34.46], [-9.42, 3.54, 33.03], [-11.42, 5.0, 32.68], [-7.39, 7.98, 32.32], [-10.13, 6.14, 30.88], [-9.48, 3.8, 30.53], [-11.5, 5.22, 30.19], [-7.83, 9.43, 28.8], [-10.2, 6.37, 28.38], [-9.53, 4.12, 28.0], [-3.57, 5.76, 39.32], [-5.56, 7.15, 39.06], [-4.92, 4.78, 38.82], [-4.62, 3.69, 37.29], [-3.61, 5.9, 36.91], [-5.61, 7.34, 36.61], [-5.33, 6.28, 35.16], [-4.68, 3.91, 34.8], [-3.67, 6.13, 34.46], [-3.38, 5.07, 33.03], [-5.39, 6.53, 32.67], [-4.74, 4.16, 32.32], [-4.09, 7.69, 30.88], [-3.45, 5.32, 30.56], [-5.47, 6.79, 30.15], [-5.15, 5.71, 28.69], [-4.14, 7.92, 28.41], [-3.47, 5.6, 28.16], [-0.92, 1.95, 39.32], [-2.9, 3.33, 39.06], [-2.26, 0.97, 38.82], [1.41, 5.22, 37.29], [-0.95, 2.08, 36.91], [-2.96, 3.52, 36.61], [-2.67, 2.46, 35.16], [1.36, 5.44, 34.8], [-1.02, 2.32, 34.46], [-0.73, 1.25, 33.03], [-2.74, 2.71, 32.67], [1.28, 5.68, 32.31], [-1.45, 3.85, 30.87], [-0.8, 1.48, 30.54], [-2.83, 2.93, 30.16], [-2.52, 1.86, 28.67], [-1.51, 4.07, 28.44], [-0.87, 1.67, 28.11], [-9.24, 8.81, 39.32], [-11.23, 10.2, 39.06], [-10.59, 7.84, 38.82], [-10.29, 6.75, 37.29], [-9.28, 8.95, 36.91], [3.07, 5.05, 36.61], [-11.0, 9.33, 35.16], [-10.35, 6.96, 34.8], [-9.34, 9.18, 34.46], [-9.05, 8.12, 33.03], [-11.07, 9.58, 32.67], [-10.42, 7.21, 32.33], [-13.15, 5.38, 30.89], [-9.12, 8.35, 30.6], [-11.14, 9.81, 30.16], [-10.83, 8.7, 28.73], [-13.19, 5.58, 28.24], [-9.16, 8.47, 28.22], [-6.59, 5.0, 39.32], [-8.58, 6.38, 39.06], [-7.93, 4.02, 38.82], [-7.63, 2.93, 37.29], [-6.63, 5.14, 36.91], [-8.63, 6.58, 36.61], [-8.34, 5.52, 35.16], [-7.69, 3.15, 34.8], [-6.69, 5.37, 34.46], [-6.4, 4.31, 33.03], [-8.41, 5.77, 32.68], [-7.76, 3.4, 32.32], [-7.1, 6.92, 30.89], [-6.44, 4.56, 30.6], [-8.45, 6.01, 30.19], [-8.09, 4.9, 28.86], [-7.17, 7.13, 28.22], [-6.51, 4.71, 28.21], [-0.56, 6.52, 39.32], [-5.92, 2.57, 39.06], [-1.9, 5.55, 38.82], [-1.6, 4.46, 37.29], [-0.59, 6.66, 36.91], [-5.98, 2.76, 36.61], [-2.31, 7.04, 35.16], [-1.66, 4.67, 34.8], [-4.03, 1.55, 34.46], [-0.37, 5.83, 33.03], [-2.38, 7.29, 32.67], [-1.73, 4.92, 32.32], [-4.45, 3.1, 30.88], [-0.44, 6.05, 30.56], [-5.8, 2.21, 30.18], [-2.16, 6.53, 28.74], [-4.51, 3.42, 28.2], [-0.55, 6.3, 28.12]], "relaxed_positions_A": [[-3.83, 6.55, 6.77], [-9.67, 9.47, 6.76], [-5.49, 5.34, 7.84], [-9.71, 8.01, 7.6], [-5.2, 7.67, 8.56], [-8.32, 8.36, 8.58], [-7.08, 5.76, 9.33], [-9.82, 4.92, 9.34], [-6.76, 8.01, 10.19], [-8.45, 5.34, 10.23], [-8.62, 6.75, 11.13], [-8.27, 3.93, 11.12], [-7.85, 9.27, 11.78], [-5.66, 6.75, 11.78], [-9.71, 8.01, 12.69], [-5.49, 5.34, 12.69], [-12.76, 4.9, 13.6], [-4.13, 5.79, 13.6], [-5.4, 8.46, 14.28], [-8.12, 7.57, 14.28], [-8.45, 5.34, 15.19], [-6.76, 8.01, 15.19], [-10.32, 4.09, 16.1], [-6.58, 6.59, 16.1], [-3.62, 6.59, 16.78], [-9.89, 9.43, 16.78], [-5.49, 5.34, 17.69], [-9.71, 8.01, 17.69], [-5.16, 7.57, 18.6], [-8.36, 8.46, 18.6], [-7.09, 5.79, 19.28], [-9.8, 4.9, 19.28], [-6.76, 8.01, 20.19], [-8.45, 5.34, 20.19], [-8.63, 6.76, 21.08], [-8.26, 3.94, 21.13], [-7.81, 9.28, 21.73], [-5.68, 6.73, 21.82], [-9.74, 8.03, 22.64], [-5.5, 5.3, 22.7], [-12.78, 4.93, 23.44], [-4.22, 5.79, 23.7], [-5.46, 8.51, 24.47], [-8.04, 7.42, 23.99], [-8.4, 5.42, 25.0], [-7.12, 8.37, 25.14], [-9.56, 5.07, 26.92], [-6.98, 6.87, 26.22], [-9.74, 6.55, 6.77], [-1.22, 4.13, 6.76], [-11.4, 5.34, 7.84], [-1.27, 2.67, 7.6], [-11.12, 7.67, 8.56], [0.13, 3.02, 8.58], [-12.99, 5.76, 9.33], [2.01, 4.92, 9.34], [1.69, 2.67, 10.19], [-0.0, 0.0, 10.23], [-0.17, 1.41, 11.13], [-10.81, 9.27, 11.12], [0.6, 3.93, 11.78], [-11.57, 6.75, 11.78], [-1.27, 2.67, 12.69], [-11.4, 5.34, 12.69], [-0.94, 4.9, 13.6], [-10.04, 5.79, 13.6], [-11.31, 8.46, 14.28], [0.33, 2.23, 14.28], [0.0, 0.0, 15.19], [1.69, 2.67, 15.19], [1.51, 4.09, 16.1], [-12.49, 6.59, 16.1], [-9.53, 6.59, 16.78], [-1.45, 4.09, 16.78], [-11.4, 5.34, 17.69], [-1.27, 2.67, 17.69], [-11.07, 7.57, 18.6], [0.09, 3.11, 18.6], [-13.0, 5.79, 19.28], [2.02, 4.9, 19.28], [1.69, 2.67, 20.19], [0.0, 0.0, 20.19], [-0.16, 1.4, 21.12], [-10.8, 9.26, 21.06], [0.61, 3.94, 21.8], [-11.53, 6.76, 21.69], [-1.22, 2.69, 22.69], [-11.39, 5.36, 22.6], [-0.96, 4.9, 23.6], [-10.12, 5.81, 23.62], [-11.36, 8.61, 24.11], [0.38, 2.31, 24.48], [-0.02, 0.05, 24.94], [-12.43, 7.94, 25.34], [1.76, 4.27, 26.14], [-12.88, 5.22, 26.43], [-1.3, 1.21, 6.77], [-7.13, 4.13, 6.76], [0.42, 5.34, 7.84], [-7.18, 2.67, 7.6], [-2.67, 2.33, 8.56], [-5.79, 3.02, 8.58], [-1.17, 5.76, 9.33], [-3.91, 4.92, 9.34], [-4.22, 2.67, 10.19], [-2.54, 5.34, 10.23], [-2.7, 6.75, 11.13], [-2.36, 3.93, 11.12], [-5.32, 3.93, 11.78], [-3.13, 1.41, 11.78], [-7.18, 2.67, 12.69], [0.42, 5.34, 12.69], [-6.85, 4.9, 13.6], [1.78, 5.79, 13.6], [-2.87, 3.11, 14.28], [-5.58, 2.23, 14.28], [-2.53, 5.34, 15.19], [-4.22, 2.67, 15.19], [-4.4, 4.09, 16.1], [-0.67, 6.59, 16.1], [-1.09, 1.25, 16.78], [-7.36, 4.09, 16.78], [0.42, 5.34, 17.69], [-7.18, 2.67, 17.69], [-2.63, 2.23, 18.6], [-5.82, 3.11, 18.6], [-1.18, 5.79, 19.28], [-3.89, 4.9, 19.28], [-4.22, 2.67, 20.19], [-2.53, 5.34, 20.19], [-2.74, 6.73, 21.13], [-2.33, 3.92, 21.08], [-5.3, 3.89, 21.82], [-3.18, 1.4, 21.71], [-3.83, 7.97, 22.8], [0.37, 5.36, 22.65], [-6.78, 4.79, 23.67], [1.66, 5.91, 23.58], [-2.98, 3.22, 24.02], [-2.23, 7.38, 24.44], [-2.68, 5.16, 25.1], [-3.96, 2.19, 25.08], [-4.19, 3.61, 26.16], [-0.46, 5.28, 27.13], [-12.25, 8.06, 39.4], [0.12, 4.11, 39.14], [0.76, 1.74, 38.9], [-13.3, 5.99, 37.37], [-12.29, 8.2, 36.99], [0.06, 4.3, 36.69], [0.35, 3.24, 35.24], [-13.36, 6.21, 34.88], [-12.35, 8.43, 34.54], [-12.07, 7.37, 33.11], [0.28, 3.49, 32.74], [-13.43, 6.45, 32.4], [1.58, 4.62, 30.93], [-12.13, 7.6, 30.66], [0.23, 3.72, 30.19], [0.53, 2.57, 28.78], [1.48, 4.79, 28.11], [-12.16, 7.75, 28.33], [-9.6, 4.25, 39.4], [-11.59, 5.63, 39.14], [-7.57, 8.61, 38.9], [-7.27, 7.52, 37.37], [-9.64, 4.38, 36.99], [-11.64, 5.82, 36.69], [-11.35, 4.76, 35.24], [-7.33, 7.74, 34.88], [-9.7, 4.62, 34.54], [-9.41, 3.55, 33.11], [-11.41, 5.01, 32.75], [-7.39, 7.98, 32.39], [-10.12, 6.15, 30.93], [-9.48, 3.81, 30.58], [-11.5, 5.23, 30.23], [-7.83, 9.4, 28.87], [-10.2, 6.37, 28.39], [-9.51, 4.08, 28.04], [-3.57, 5.77, 39.4], [-5.56, 7.16, 39.14], [-4.91, 4.8, 38.9], [-4.61, 3.71, 37.37], [-3.61, 5.91, 36.99], [-5.61, 7.35, 36.69], [-5.32, 6.29, 35.24], [-4.67, 3.92, 34.88], [-3.67, 6.14, 34.54], [-3.38, 5.08, 33.11], [-5.38, 6.54, 32.75], [-4.73, 4.16, 32.4], [-4.09, 7.69, 30.94], [-3.45, 5.32, 30.61], [-5.45, 6.78, 30.21], [-5.14, 5.68, 28.78], [-4.13, 7.94, 28.48], [-3.45, 5.57, 28.21], [-0.91, 1.96, 39.4], [-2.9, 3.34, 39.14], [-2.26, 0.98, 38.9], [1.42, 5.23, 37.37], [-0.95, 2.09, 36.99], [-2.96, 3.54, 36.69], [-2.67, 2.48, 35.24], [1.36, 5.45, 34.88], [-1.01, 2.33, 34.54], [-0.72, 1.27, 33.11], [-2.74, 2.72, 32.74], [1.29, 5.69, 32.38], [-1.45, 3.85, 30.93], [-0.79, 1.49, 30.6], [-2.83, 2.92, 30.21], [-2.5, 1.84, 28.74], [-1.49, 4.08, 28.5], [-0.85, 1.66, 28.19], [-9.24, 8.82, 39.4], [-11.23, 10.21, 39.14], [-10.58, 7.85, 38.9], [-10.28, 6.76, 37.37], [-9.28, 8.96, 36.99], [3.08, 5.06, 36.69], [-10.99, 9.34, 35.24], [-10.34, 6.97, 34.88], [-9.34, 9.19, 34.54], [-9.05, 8.13, 33.11], [-11.07, 9.59, 32.75], [-10.41, 7.21, 32.4], [-13.15, 5.39, 30.95], [-9.11, 8.37, 30.65], [-11.13, 9.81, 30.22], [-10.82, 8.69, 28.83], [-13.18, 5.58, 28.25], [-9.15, 8.47, 28.29], [-6.58, 5.01, 39.4], [-8.57, 6.39, 39.14], [-7.93, 4.03, 38.9], [-7.63, 2.94, 37.37], [-6.62, 5.15, 36.99], [-8.63, 6.59, 36.69], [-8.34, 5.53, 35.24], [-7.69, 3.16, 34.88], [-6.68, 5.38, 34.54], [-6.4, 4.32, 33.11], [-8.4, 5.77, 32.75], [-7.76, 3.41, 32.39], [-7.1, 6.92, 30.95], [-6.43, 4.56, 30.66], [-8.45, 6.01, 30.23], [-8.07, 4.87, 28.93], [-7.16, 7.13, 28.23], [-6.5, 4.71, 28.28], [-0.55, 6.54, 39.4], [-5.92, 2.58, 39.14], [-1.9, 5.56, 38.9], [-1.6, 4.47, 37.37], [-0.59, 6.67, 36.99], [-5.97, 2.77, 36.69], [-2.31, 7.05, 35.24], [-1.66, 4.69, 34.88], [-4.03, 1.56, 34.54], [-0.36, 5.84, 33.11], [-2.37, 7.3, 32.75], [-1.73, 4.93, 32.38], [-4.45, 3.11, 30.94], [-0.43, 6.06, 30.61], [-5.8, 2.21, 30.23], [-2.15, 6.51, 28.82], [-4.5, 3.42, 28.17], [-0.54, 6.31, 28.14]], "largest_force_eV_per_A": 0.077}, "notes_on_the_results": {"warnings": ["The joined cell has rearranged, moving an atom of O in TbAsO₄ by 1.7 Å, and another search could end elsewhere.", "The crystals have begun to react or mix, and the values include that. These atoms have lost at least half of their shortest bonds to their own crystal, and are bonded to the other: 2 O of TbAsO₄ (from As to B) and 1 O of TbAsO₄ (from As to Hf)."]}, "run_times": ["structure search with the learned potential PET-MAD and D3 (270 atoms): 815 s on 16 vCPUs (AMD EPYC).", "r²SCAN+rVV10 potentials and edges of a bulk crystal in our DFT code (12 atoms): 10 s on 16 vCPUs (AMD EPYC).", "HSE06 band edges of a bulk crystal in our DFT code (12 atoms): 72 s on 16 vCPUs (AMD EPYC).", "r²SCAN+rVV10 relaxation of a slab in our DFT code, 3 runs (126 to 270 atoms): 113 to 1,699 s each on 16 vCPUs (AMD EPYC).", "r²SCAN+rVV10 single point of a slab in our DFT code (270 atoms): 290 s on 60 vCPUs (Intel Xeon).", "r²SCAN+rVV10 single point of a slab in our DFT code, 2 runs (126 to 144 atoms): 67 to 230 s each on 16 vCPUs (AMD EPYC)."]}